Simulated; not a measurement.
{"formula": "FrRhH4", "space_group": "C2/c", "property": "relaxed structure and formation energy", "method": {"name": "r²SCAN", "program": "dft", "known_error": "On compounds other than oxides and halides in our tests, it missed measured formation enthalpies by 0.06 eV per atom and volumes by 1.6% on average."}, "notes": ["A learned potential took the relaxation's first steps, and DFT finished it. No distortion of lower symmetry was looked for, except any that an order of spins or orbitals brings, so the crystal may be unstable against one.", "The values with spin–orbit coupling rest on a further run, with no atom moved. All the others leave it out.", "The hull is built from a list of measured and predicted phases of these elements, in the same method. Most of those were relaxed by a learned potential and then loosely by DFT, which in a few left the potential's cell as it was.", "The formation energy leaves out zero-point energy, which matters with so much hydrogen.", "A label such as H1 counts that element's sites, in the structure's order.", "The formation energy is relative to bcc Fr (a calculated form, as the solid has never been made), fcc Rh and H₂ molecules.", "Our list of phases has no other structure of this formula, so none was compared.", "Nearly all the compounds of Fr from which the hull is built are copies of like elements' compounds, so a missing competing phase is likelier than usual.", "Francium has no stable isotope, so this crystal is radioactive.", "The gap in r²SCAN is typically 20 to 30% too narrow, by our tests."], "structure": {"cell": {"a": 6.499, "b": 13.127, "c": 4.913, "beta": 94.03}, "sites": [["Fr", "4e", 0, 0.1462, 0.25], ["Rh", "4e", 0, 0.4542, 0.25], ["H", "8f", 0.1102, 0.3658, 0.4144], ["H", "8f", 0.1516, 0.4526, 0.9829]], "relaxed_in": "r²SCAN", "before_relaxation": {"source": "a guess, made by putting other elements into another crystal's structure, with its cell estimated from like compounds, by learned potentials and a fit to DFT's volumes", "space_group": "C2/c", "cell": {"a": 6.439, "b": 13.105, "c": 4.922, "beta": 93.88}, "sites": [["Fr", "4e", 0, 0.1518, 0.25], ["Rh", "4e", 0, 0.4542, 0.25], ["H", "8f", 0.1213, 0.3653, 0.4085], ["H", "8f", 0.1503, 0.4464, 0.9757]]}}, "values": {"formation_energy_eV_per_atom": -0.205, "energy_above_hull_meV_per_atom": 47, "band_gap_eV": 1.21, "gap_is_direct": false, "least_direct_gap_eV": 1.23, "density_g_per_cm3": 5.24, "volume_Å3_per_atom": 17.42, "magnetic_order": "none", "formation_energy_with_spin_orbit_eV_per_atom": -0.207, "band_gap_with_spin_orbit_eV": 1.21, "least_direct_gap_with_spin_orbit_eV": 1.22, "dimensions_of_bonding": 3, "is_polar": false, "nearest_neighbours_Å": {"Rh–H": 1.56, "Fr–H": 2.91}, "neighbours": {"Fr": "8 H (6 at 2.91 to 3.06 and 2 at 3.59 Å)", "Rh": "6 H (2 at 1.56, 2 at 1.70 and 2 at 1.90 Å) [RhH₆ octahedron, uneven bonds, angles 81 to 100°]", "H1": "1 Rh at 1.56 Å and 2 Fr at 2.93 and 3.06 Å", "H2": "2 Rh at 1.70 and 1.90 Å (99° apart) and 2 Fr at 2.91 and 3.59 Å"}, "shortest_distances_of_other_pairs_Å": {"Rh–Rh": 2.73}, "lowest_mixture_of_other_formulas": [{"formula": "Fr3Rh2H9", "space_group": "P6_3/mmc", "share_of_atoms": 0.778, "formation_energy_eV_per_atom": -0.317, "structure_is_by_analogy": true}, {"formula": "Rh3H8", "space_group": "I4/mmm", "share_of_atoms": 0.204, "formation_energy_eV_per_atom": -0.03, "structure_is_from": "our own calculations"}, {"formula": "H2", "share_of_atoms": 0.018}], "energy_above_that_mixture_meV_per_atom": 47}, "notes_on_the_results": {"notes": ["Through its 6 H, Rh shares edges with 2 Rh. That count leaves out Fr.", "The relaxed crystal is itself among the listed phases, one built by analogy with a form of CsRhH₄.", "No moments survive from a start with parallel spins.", "The band gap is indirect, from a point near k = (0.61, 0.01, −0.4) to a point near k = (0.64, 0, −0.37). At their nearest, the two edges' k-points lie 0.05 Å⁻¹ apart. The least direct gap lies at a point near k = (0.64, 0.03, −0.37). Here k is in the reciprocal axes of the conventional cell."]}, "run_times": {"relaxation_and_ground_state": ["The learned potential PET-MAD, first guess at the structure, which DFT may not use (12 atoms): 12 s on 4 vCPUs (AMD EPYC).", "r²SCAN single point, 3 runs (12 atoms): from 10 s (36 k-points) to 64 s (48 k-points, spin-polarised) on 4 vCPUs (Intel Xeon), summing to 1.7 min.", "r²SCAN relaxation (12 atoms, 48 k-points, 12 steps): 2.7 min on 4 vCPUs (Intel Xeon).", "r²SCAN single point with band energies (12 atoms, 45 k-points, bands at 117 k-points): 9 s on 16 vCPUs (Intel Xeon).", "r²SCAN single point with band energies, 2 runs (12 atoms, 45 k-points): 14 s (bands at 40 k-points) and 23 s (bands at 49 k-points) on 4 vCPUs (Intel Xeon).", "r²SCAN+SOC single point with band energies (12 atoms, 36 k-points, bands at 16 k-points): 10 s on 16 vCPUs (AMD EPYC).", "Together these used 26 vCPU-minutes."]}}